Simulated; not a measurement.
{"formula": "TiP2O7", "space_group": "P2_1/c", "property": "band gap", "method": {"name": "HSE06, without phonons or spin–orbit coupling, but for the values that name the coupling", "program": "dft"}, "values": {"band_gap_eV": 4.64, "gap_type": "direct", "valence_top_at": "Γ", "conduction_bottom_at": "Γ", "least_direct_gap_eV": 4.64, "band_gap_with_spin_orbit_eV": 4.63}, "structure": {"cell": {"a": 5.065, "b": 12.515, "c": 9.523, "beta": 121.24}, "sites": [["Ti", "4e", 0.1198, 0.1498, 0.3427], ["P", "4e", 0.2905, 0.6917, 0.5635], ["P", "4e", 0.4023, 0.0225, 0.6952], ["O", "4e", 0.0395, 0.6811, 0.385], ["O", "4e", 0.1644, 0.5283, 0.225], ["O", "4e", 0.1849, 0.7416, 0.1583], ["O", "4e", 0.2687, 0.1128, 0.5713], ["O", "4e", 0.3418, 0.573, 0.6337], ["O", "4e", 0.4049, 0.2301, 0.9122], ["O", "4e", 0.4309, 0.0593, 0.3477]], "relaxed_in": "r²SCAN", "starting_structure": "a guess, made by putting other elements into another crystal's structure, and relaxing or resizing it with learned potentials"}, "ground_state": {"method": "r²SCAN", "program": "dft", "energy_above_hull_meV_per_atom": 0, "band_gap_eV": 3.34, "magnetic_order": "none"}, "notes_on_the_results": {"notes": ["The gap with spin–orbit coupling is HSE06's, less the 0.01 eV that the coupling takes from the gap in r²SCAN on this structure."], "on_the_method": {"known_error": "In our tests on 35 oxides of early transition metals to which it gave over 4 eV, HSE06's gap was always wider than the measured one, mostly an edge of absorption, by 1.0 eV on average."}}, "run_times": {"this_property": ["HSE06 single point with band energies (40 atoms, 12 k-points, bands at 7 k-points): 45 s on 16 vCPUs (AMD EPYC).", "r²SCAN+SOC single point with band energies (40 atoms, 24 k-points, with a search for the band edges over many further k-points): 32 s on 16 vCPUs (AMD EPYC).", "Together these used 21 vCPU-minutes.", "Of these, the runs added for a study of the band edges with spin–orbit coupling (methods run: r²SCAN+SOC) used 8.5 vCPU-minutes.", "A calculation may also rest on runs that weren't added for it."]}}